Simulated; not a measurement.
{"material": "I-42m Cu₂CdGeSe₄(001) on P-4m2 AlInP₂(001) [zincblende (100)]", "family": "junctions of semiconductors and insulators", "design": {"substrate": "AlInP2", "film": "Cu2CdGeSe4", "fit": 1}, "method": "One abrupt interface between two stoichiometric slabs in vacuum, at 0 K, with the film strained to the substrate. Indices are on the axes of each space group's standard setting. Each crystal was relaxed beforehand in r²SCAN+rVV10 in VASP. The learned potential PET-MAD ranked its faces and endings, and with D3 chose the arrangement, and but for magnetic metals and some other magnets set the film's thinning and inner displacements and each slab's far face, which DFT holds as they are. r²SCAN+rVV10 in our DFT code (PAW, 480 eV, dipole correction) relaxed up to 6 Å on each side of the interface, and the same atoms of each slab alone, for up to three pairs of endings. The values are those of the pair with the highest work of separation less the cost of its two cuts, which is the potential's less what the bare slabs gain in DFT. Band edges are those of the unstrained bulk crystals in HSE06, plus any spin–orbit shift from r²SCAN in VASP, lined up by the atoms' potentials in each slab's middle, and followed to the interface along any field there.", "check_against_measurements": {"summary": "The valence offsets were compared with published measurements on 103 pairs, whatever face was measured, and the conduction offsets on 40, many of them derived from measured gaps. They were 0.91 and 0.93 eV off (root mean square). Half of the valence offsets were within 0.38 eV, but 19 missed by over 1 eV, and the worst by 3.9 eV. Sorted afterwards, those with a face that is said to be made neutral by a partly filled plane, or with a warning of a field, did no better than predicting no change, and those with a gap of over 6 eV were about 1.2 eV off. The work and the dipole are unchecked. About a fifth of the library was added after this comparison: most of its magnets, ordered alloys and semimetals, every crystal of over 24 atoms, and those with Pr, Nd or a noble gas.", "properties": {"valence offset": {"bar": "missed, with a mean error in a change of 0.92 eV, against a bar of 0.35 and 1.76 for predicting no change", "least_change_taken_as_resolved": "0.95 eV"}, "conduction offset": {"bar": "missed, with a mean error in a change of 0.70 eV, against a bar of 0.35 and 1.42 for predicting no change", "least_change_taken_as_resolved": "0.95 eV"}}}, "warnings": ["Under this face, AlInP₂'s ordered cell has planes with unlike shares of In and Al, where a random alloy's are alike. So its bare levels and the values belong to this ordering and ending, and needn't be the alloy's.", "AlInP₂ is a small ordered cell, which stands for a crystal whose mixed atoms are usually disordered. Its gap and band edges may differ from a random one's by a few tenths of an eV.", "Nothing tests how far the two crystals would react in time, or whether this interface could be grown. Other faces, endings or oxygen contents can give very different values."], "caution": "Some of these results are doubtful; see the notes after them.", "substrate": {"formula": "AlInP2", "space_group": "P-4m2", "lattice_lengths_A": [4.0, 4.0, 5.688], "face": "(001)", "cells_in_the_ending": 2, "outer_planes_before_relaxing": "In, P₂ at 1.5 Å, Al₂ at 2.8 Å", "on_the_relaxed_bare_face": "each element's outermost atom lies at a depth of 0.0 Å for In, 0.3 Å for P and 1.7 Å for Al", "hse06_gap_eV": 2.19, "r2scan_rvv10_gap_without_spin_orbit_coupling_eV": 1.84, "spin_orbit_coupling_included": true, "bare_ionisation_energy_eV": 5.24, "bare_electron_affinity_eV": 3.06}, "film": {"formula": "Cu2CdGeSe4", "space_group": "I-42m", "lattice_lengths_A": [5.754, 5.754, 11.037], "face": "(001)", "cells_in_the_ending": 1, "outer_planes_before_relaxing": "Cu, Se₂ at 1.3 Å, CdGe at 2.8 Å (the cut goes through a plane of Cu₂, and leaves it partly filled, with Cu)", "on_the_relaxed_bare_face": "each element's outermost atom lies at a depth of 0.0 Å for Cu, 0.1 Å for Se, 1.6 Å for Cd and 1.7 Å for Ge", "note": "The lattice lengths are the unstrained crystal's, and the bare levels the strained film's.", "hse06_gap_eV": 0.83, "r2scan_rvv10_gap_without_spin_orbit_coupling_eV": 0.17, "spin_orbit_coupling_included": true, "bare_ionisation_energy_eV": 5.26, "bare_electron_affinity_eV": 4.43}, "fit": "1 cell of Cu₂CdGeSe₄(001) on 2 of AlInP₂(001), with [100] along [110], in 32.0 Å² and 64 atoms; the film is strained by −1.7% and −1.7% in the plane and +2.4% along its normal", "values": {"valence_offset_eV": -0.46, "conduction_offset_eV": -1.82, "work_of_separation_J_per_m2": 1.47, "shortest_distance_across_A": 2.23, "interface_dipole_eV": -0.44, "alignment": "staggered (type II), with the lower conduction edge in Cu₂CdGeSe₄ and the higher valence edge in AlInP₂"}, "standard_errors": {"valence_offset_eV": 0.2, "conduction_offset_eV": 0.2, "interface_dipole_eV": 0.2}, "definitions": {"valence_offset_eV": "The film's valence edge less the substrate's.", "conduction_offset_eV": "The film's conduction edge less the substrate's.", "work_of_separation_J_per_m2": "The energy to part the interface into two relaxed slabs, with the film still strained.", "shortest_distance_across_A": "The shortest distance between an atom of the substrate and one of the film.", "interface_dipole_eV": "How far joining raises the film's levels against the substrate's, from where a common vacuum level puts them.", "standard_errors": "Rough allowances for tied endings, a field in a slab, charge in r²SCAN's bands or a semimetal's gap on the k-mesh. They aren't statistical, and leave out the method's own error."}, "search": ["the learned potential PET-MAD, with D3's dispersion, relaxed 32 placings, and has a work of separation of 1.47 J/m² for this one", "AlInP₂(001) is made neutral by a partly filled outer plane, and ends, before relaxing and in 2 cells of its face, in In, P₂ at 1.5 Å, Al₂ at 2.8 Å", "Cu₂CdGeSe₄ ends, before relaxing and in one cell of its face, in Cu, Se₂ at 1.3 Å, CdGe at 2.8 Å (the cut goes through a plane of Cu₂, and leaves it partly filled, with Cu)", "AlInP₂'s indices are on its ordered cell's axes, and its (001) is the (100) face of its parent zincblende"], "other_endings": [], "bonding": "shortest distance across 2.23 Å (Cu–P, the film's atom first); contacts within 1.17 times their covalent radii and 0.7 Å of both atoms' shortest: Cu–P 6.3 per nm² at 2.23 Å, Se–In 6.3 per nm² at 2.75 Å", "structure": {"cell_A": [[4.0, 4.0, 0.0], [-4.0, 4.0, 0.0], [0.0, 0.0, 56.0]], "symbols": "In P P Al Al P P In In P P Al Al P P In In P P Al Al P P In In P P Al Al P P In Cu Se Se Cd Ge Se Se Cu Cu Se Se Cd Ge Se Se Cu Cu Se Se Cd Ge Se Se Cu Cu Se Se Cd Ge Se Se Cu", "substrate_atoms": 32, "positions_from_the_learned_potential_A": [[-0.0, 0.01, 6.52], [-0.0, 5.65, 6.83], [-0.0, 2.36, 6.83], [2.0, 2.0, 8.19], [2.0, 6.0, 8.18], [2.02, 4.0, 9.51], [-2.02, 4.0, 9.5], [0.0, 0.0, 11.05], [0.0, 4.0, 11.05], [-0.0, 6.0, 12.6], [0.0, 2.0, 12.6], [2.0, 2.0, 13.89], [2.0, 6.0, 13.89], [2.0, 4.0, 15.19], [-2.0, 4.0, 15.19], [0.0, 0.0, 16.74], [0.0, 4.0, 16.74], [-0.0, 6.0, 18.29], [0.0, 2.0, 18.29], [2.0, 2.0, 19.58], [2.0, 6.0, 19.58], [2.0, 4.0, 20.88], [-2.0, 4.0, 20.88], [0.0, 0.0, 22.44], [-0.0, 4.0, 22.43], [0.01, 5.99, 23.97], [-0.01, 2.01, 23.97], [2.0, 2.0, 25.26], [-2.0, 2.0, 25.29], [2.18, 3.97, 26.57], [-2.18, 4.03, 26.57], [0.0, 4.0, 27.7], [-0.01, 3.99, 49.48], [-2.23, 4.19, 49.41], [2.21, 3.79, 49.4], [1.99, 5.99, 47.94], [-2.01, 5.99, 47.85], [0.13, 2.0, 46.34], [-0.14, 5.98, 46.34], [-0.01, 7.99, 45.05], [-0.01, 3.99, 45.06], [1.99, 4.14, 43.75], [-2.01, 3.84, 43.75], [-2.0, 5.99, 42.23], [1.99, 5.99, 42.23], [0.15, 5.99, 40.7], [-0.16, 1.99, 40.71], [-0.01, 3.99, 39.4], [3.99, 3.99, 39.4], [-2.01, 4.14, 38.1], [1.99, 3.84, 38.1], [2.0, 5.99, 36.58], [-2.01, 5.99, 36.58], [0.15, 1.99, 35.05], [-0.16, 5.99, 35.05], [-0.01, 7.99, 33.76], [-0.0, 3.99, 33.77], [1.99, 4.17, 32.46], [-2.0, 3.82, 32.46], [1.99, 2.0, 31.01], [2.0, 5.99, 30.92], [0.1, 6.1, 29.44], [-0.11, 1.89, 29.44], [0.0, 7.99, 27.87]], "relaxed_positions_A": [[-0.0, 0.01, 6.52], [-0.0, 5.65, 6.83], [-0.0, 2.36, 6.83], [2.0, 2.0, 8.19], [2.0, 6.0, 8.18], [2.02, 4.0, 9.51], [-2.02, 4.0, 9.5], [0.0, 0.0, 11.05], [0.0, 4.0, 11.05], [0.0, 6.0, 12.6], [0.0, 2.0, 12.6], [2.0, 2.0, 13.89], [2.0, 6.0, 13.89], [2.0, 4.0, 15.19], [-2.0, 4.0, 15.19], [0.0, 0.0, 16.74], [0.0, 4.0, 16.74], [0.0, 6.0, 18.29], [0.0, 2.0, 18.29], [2.0, 2.0, 19.58], [2.0, 6.0, 19.58], [2.0, 4.0, 20.88], [-2.0, 4.0, 20.88], [0.0, -0.0, 22.43], [-0.0, 4.0, 22.41], [0.01, 5.99, 23.97], [-0.01, 2.01, 23.97], [2.0, 2.0, 25.24], [-2.0, 2.0, 25.28], [2.18, 3.97, 26.57], [-2.18, 4.03, 26.57], [-0.0, 4.0, 27.69], [-0.01, 3.99, 49.5], [-2.22, 4.19, 49.43], [2.21, 3.79, 49.42], [2.0, 5.99, 47.96], [-2.01, 5.99, 47.87], [0.13, 2.0, 46.36], [-0.14, 5.99, 46.36], [-0.01, 7.99, 45.07], [-0.01, 4.0, 45.08], [1.99, 4.14, 43.77], [-2.0, 3.84, 43.77], [-2.0, 5.99, 42.25], [2.0, 5.99, 42.25], [0.15, 6.0, 40.72], [-0.15, 2.0, 40.73], [-0.01, 3.99, 39.42], [3.99, 4.0, 39.42], [-2.01, 4.14, 38.12], [2.0, 3.84, 38.12], [2.0, 5.99, 36.6], [-2.0, 5.99, 36.6], [0.15, 2.0, 35.07], [-0.15, 6.0, 35.07], [-0.0, 7.99, 33.77], [-0.0, 4.0, 33.78], [1.99, 4.16, 32.49], [-2.0, 3.83, 32.49], [2.0, 2.0, 31.01], [2.0, 6.0, 30.93], [0.1, 6.11, 29.44], [-0.11, 1.88, 29.44], [-0.0, 8.0, 27.86]], "largest_force_eV_per_A": 0.04}, "notes_on_the_results": {"known_limit": "Our DFT code often warns that a k-mesh, which is shifted off Γ, lacks the crystal's symmetry. For 107 bulk crystals with that warning, the HSE06 gaps were within 0.1 eV of VASP's. Its effect on the slabs is untested. ", "warnings": ["AlInP₂'s bare levels, and so the dipole, are those of its partly filled plane, and may be far from a real surface's. So may the line-up, where the crystals hardly bond.", "Cu₂CdGeSe₄'s bare levels, and so the dipole, are those of its partly filled plane, and may be far from a real surface's. So may the line-up, where the crystals hardly bond.", "In r²SCAN's narrower gaps the two crystals' bands overlap, so charge that passes between them may make the offsets too small.", "Alone, the slab of Cu₂CdGeSe₄ has rearranged, moving an atom of Cu by 1.2 Å. Its bare levels are that slab's, and the work is measured against it."]}, "run_times": ["structure search with the learned potential PET-MAD and D3 (64 atoms): 164 s on 16 vCPUs (AMD EPYC).", "r²SCAN+rVV10 potentials and edges of a bulk crystal in our DFT code, 2 runs (4 to 8 atoms): 5 to 15 s each on 16 vCPUs (AMD EPYC).", "HSE06 band edges of a bulk crystal in our DFT code, 2 runs (4 to 8 atoms): 7 to 19 s each on 16 vCPUs (AMD EPYC).", "r²SCAN+rVV10 relaxation of a slab in our DFT code, 3 runs (32 to 64 atoms): 40 to 210 s each on 16 vCPUs (AMD EPYC).", "r²SCAN+rVV10 single point of a slab in our DFT code, 3 runs (32 to 64 atoms): 20 to 61 s each on 16 vCPUs (AMD EPYC)."]}